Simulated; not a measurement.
{"material": "I-42d CuInSe₂(101) on I4/mmm La₂O₂Te(103)", "family": "junctions of semiconductors and insulators", "design": {"substrate": "La2O2Te", "film": "CuInSe2", "fit": 1}, "method": "One abrupt interface between two stoichiometric slabs in vacuum, at 0 K, with the film strained to the substrate. Indices are on the axes of each space group's standard setting. Each crystal was relaxed beforehand in r²SCAN+rVV10 in VASP. The learned potential PET-MAD ranked its faces and endings, and with D3 chose the arrangement, and but for magnetic metals and some other magnets set the film's thinning and inner displacements and each slab's far face, which DFT holds as they are. r²SCAN+rVV10 in our DFT code (PAW, 480 eV, dipole correction) relaxed up to 6 Å on each side of the interface, and the same atoms of each slab alone, for up to three pairs of endings. The values are those of the pair with the highest work of separation less the cost of its two cuts, which is the potential's less what the bare slabs gain in DFT. Band edges are those of the unstrained bulk crystals in HSE06, plus any spin–orbit shift from r²SCAN in VASP, lined up by the atoms' potentials in each slab's middle, and followed to the interface along any field there.", "check_against_measurements": {"summary": "The valence offsets were compared with published measurements on 103 pairs, whatever face was measured, and the conduction offsets on 40, many of them derived from measured gaps. They were 0.91 and 0.93 eV off (root mean square). Half of the valence offsets were within 0.38 eV, but 19 missed by over 1 eV, and the worst by 3.9 eV. Sorted afterwards, those with a face that is said to be made neutral by a partly filled plane, or with a warning of a field, did no better than predicting no change, and those with a gap of over 6 eV were about 1.2 eV off. The work and the dipole are unchecked. About a fifth of the library was added after this comparison: most of its magnets, ordered alloys and semimetals, every crystal of over 24 atoms, and those with Pr, Nd or a noble gas.", "properties": {"valence offset": {"bar": "missed, with a mean error in a change of 0.92 eV, against a bar of 0.35 and 1.76 for predicting no change", "least_change_taken_as_resolved": "0.95 eV"}, "conduction offset": {"bar": "missed, with a mean error in a change of 0.70 eV, against a bar of 0.35 and 1.42 for predicting no change", "least_change_taken_as_resolved": "0.95 eV"}}}, "known_limit": "Our DFT code often warns that a k-mesh, which is shifted off Γ, lacks the crystal's symmetry. For 107 bulk crystals with that warning, the HSE06 gaps were within 0.1 eV of VASP's. Its effect on the slabs is untested.", "warnings": ["Nothing tests how far the two crystals would react in time, or whether this interface could be grown. Other faces, endings or oxygen contents can give very different values."], "caution": "Some of these results are doubtful; see the notes after them.", "substrate": {"formula": "La2O2Te", "space_group": "I4/mmm", "lattice_lengths_A": [4.113, 4.113, 13.07], "face": "(103)", "cells_in_the_ending": 1, "outer_planes_before_relaxing": "O, La₂Te at 0.7 Å, O at 1.5 Å, O at 3.0 Å", "on_the_relaxed_bare_face": "each element's outermost atom lies at a depth of 0.0 Å for O, 0.7 Å for Te and 0.7 Å for La", "hse06_gap_eV": 2.62, "r2scan_rvv10_gap_without_spin_orbit_coupling_eV": 2.46, "spin_orbit_coupling_included": true, "bare_ionisation_energy_eV": 4.29, "bare_electron_affinity_eV": 1.67}, "film": {"formula": "CuInSe2", "space_group": "I-42d", "lattice_lengths_A": [5.786, 5.786, 11.613], "face": "(101)", "cells_in_the_ending": 1, "outer_planes_before_relaxing": "Se, In at 0.8 Å, Se at 1.5 Å, In at 2.1 Å", "on_the_relaxed_bare_face": "each element's outermost atom lies at a depth of 0.0 Å for Se, 1.4 Å for In and 3.3 Å for Cu", "note": "The lattice lengths are the unstrained crystal's, and the bare levels the strained film's.", "hse06_gap_eV": 0.74, "r2scan_rvv10_gap_without_spin_orbit_coupling_eV": 0.03, "spin_orbit_coupling_included": true, "bare_ionisation_energy_eV": 5.63, "bare_electron_affinity_eV": 4.89}, "fit": "3 cells of CuInSe₂(101) on 3 of La₂O₂Te(103), with [13-1] along [3-3-1], in 110.9 Å² and 225 atoms; the film is strained by +3.5% and −4.9% in the plane and +0.3% along its normal", "values": {"valence_offset_eV": -0.24, "conduction_offset_eV": -2.12, "work_of_separation_J_per_m2": 0.57, "shortest_distance_across_A": 2.14, "interface_dipole_eV": 1.1, "alignment": "staggered (type II), with the lower conduction edge in CuInSe₂ and the higher valence edge in La₂O₂Te"}, "standard_errors": {"work_of_separation_J_per_m2": 0.02, "valence_offset_eV": 0.07, "conduction_offset_eV": 0.07, "interface_dipole_eV": 0.1, "shortest_distance_across_A": 0.09}, "definitions": {"valence_offset_eV": "The film's valence edge less the substrate's.", "conduction_offset_eV": "The film's conduction edge less the substrate's.", "work_of_separation_J_per_m2": "The energy to part the interface into two relaxed slabs, with the film still strained.", "shortest_distance_across_A": "The shortest distance between an atom of the substrate and one of the film.", "interface_dipole_eV": "How far joining raises the film's levels against the substrate's, from where a common vacuum level puts them.", "standard_errors": "Rough allowances for tied endings, a field in a slab, charge in r²SCAN's bands or a semimetal's gap on the k-mesh. They aren't statistical, and leave out the method's own error."}, "search": ["the learned potential PET-MAD, with D3's dispersion, relaxed 32 placings of 2 pairs of endings, and has a work of separation of 0.58 J/m² for this one", "La₂O₂Te ends, before relaxing and in one cell of its face, in O, La₂Te at 0.7 Å, O at 1.5 Å, O at 3.0 Å", "CuInSe₂ ends, before relaxing and in one cell of its face, in Se, In at 0.8 Å, Se at 1.5 Å, In at 2.1 Å"], "other_endings": ["in the same DFT with CuInSe₂ ending in Cu, Se at 0.6 Å, Cu at 1.3 Å, Se at 1.8 Å, which ranks 0.04 J/m² behind: valence offset −0.39 eV, conduction offset −2.27 eV, dipole +0.90 eV and work of separation 0.53 J/m², with a bare ionisation energy of 5.58 eV for CuInSe₂ and Cu–O nearest across (its joined cell's furthest atom, of Cu, moved 1.22 Å; less sure, for a rearranged joined cell)", "another pair of endings ties with the first, in this ranking or in the potential's alone, so its values could have come first"], "bonding": "shortest distance across 2.14 Å (In–O, the film's atom first); contacts within 1.17 times their covalent radii and 0.7 Å of both atoms' shortest: In–O 0.9 per nm² at 2.14 Å, In–Te 0.9 per nm² at 2.86 Å, Se–La 5.4 per nm² at 3.16–3.75 Å", "structure": {"cell_A": [[-6.17, -8.987, 0.0], [6.17, -8.987, 0.0], [0.0, 0.0, 60.48]], "symbols": "O La Te La O O La Te La O O La Te La O O La Te La O O La Te La O O La Te La O O La Te La O O La Te La O O La Te La O O La Te La O O La Te La O O La Te La O O La Te La O O La Te La O O La Te La O O La Te La O O La Te La O O La Te La O O La Te La O O La Te La O O La Te La O Cu Se Cu Se In Se In Se Cu Se Cu Se In Se In Se Cu Se Cu Se In Se In Se Cu Se Cu Se In Se In Se Cu Se Cu Se In Se In Se Cu Se Cu Se In Se In Se Cu Se Cu Se In Se In Se Cu Se Cu Se In Se In Se Cu Se Cu Se In Se In Se Cu Se Cu Se In Se In Se Cu Se Cu Se In Se In Se Cu Se Cu Se In Se In Se Cu Se Cu Se In Se In Se Cu Se Cu Se In Se In Se Cu Se Cu Se In Se In Se", "substrate_atoms": 105, "positions_from_the_learned_potential_A": [[0.0, -4.94, 7.2], [-0.0, -7.22, 7.87], [-0.01, -1.06, 7.87], [-2.06, -4.08, 7.9], [-2.06, -6.32, 8.62], [0.0, -7.66, 10.13], [4.11, -9.98, 10.74], [0.0, -3.89, 10.81], [-2.06, -6.81, 10.97], [-0.0, -0.09, 11.59], [4.11, -10.47, 13.07], [-2.06, -3.76, 13.75], [0.0, -6.68, 13.82], [0.0, -0.61, 13.89], [0.0, -2.89, 14.57], [-2.06, -4.3, 16.06], [-2.06, -6.59, 16.74], [4.11, -9.5, 16.81], [0.0, -3.44, 16.88], [0.0, -5.72, 17.56], [-2.06, -7.13, 19.05], [-0.0, -0.42, 19.73], [-2.06, -3.34, 19.8], [0.0, -6.26, 19.87], [-0.0, -8.54, 20.55], [0.01, -0.98, 22.0], [0.0, -3.24, 22.72], [-2.04, -6.2, 22.88], [4.12, -9.06, 22.86], [4.12, -11.38, 23.53], [0.05, -3.81, 25.06], [-0.1, -5.93, 25.99], [-2.24, -8.94, 26.18], [4.14, -11.77, 25.84], [-2.12, -5.07, 26.38], [-2.06, -13.93, 7.2], [4.11, -7.22, 7.87], [-2.06, -10.05, 7.87], [2.05, -4.08, 7.9], [2.06, -6.32, 8.62], [4.11, -7.66, 10.13], [-4.12, -9.98, 10.74], [-2.06, -12.88, 10.81], [2.06, -6.81, 10.97], [-2.06, -9.07, 11.59], [-4.11, -10.47, 13.07], [2.06, -3.76, 13.75], [4.11, -6.68, 13.82], [-2.06, -9.6, 13.89], [-2.06, -11.88, 14.57], [2.06, -4.3, 16.06], [2.06, -6.59, 16.74], [-4.11, -9.5, 16.81], [-2.06, -12.42, 16.88], [-2.06, -14.7, 17.56], [2.06, -7.13, 19.05], [-2.06, -9.41, 19.73], [2.06, -3.34, 19.8], [4.11, -6.26, 19.87], [4.11, -8.54, 20.55], [-2.06, -9.91, 22.07], [-2.07, -12.18, 22.7], [2.07, -6.1, 22.8], [-4.15, -9.04, 22.86], [-4.12, -11.32, 23.52], [-2.12, -12.66, 25.05], [-1.98, -14.98, 25.68], [2.09, -8.89, 25.54], [-4.13, -11.79, 25.82], [2.23, -5.28, 26.74], [2.06, -13.93, 7.2], [-4.12, -7.22, 7.87], [2.05, -10.05, 7.87], [-0.01, -13.07, 7.9], [-0.0, -15.3, 8.62], [-4.11, -7.66, 10.13], [-0.0, -9.98, 10.74], [2.06, -12.88, 10.81], [-0.0, -15.8, 10.97], [2.06, -9.07, 11.59], [0.0, -10.47, 13.07], [-0.0, -12.75, 13.75], [-4.11, -6.68, 13.82], [2.06, -9.6, 13.89], [2.06, -11.88, 14.57], [0.0, -13.29, 16.06], [-0.0, -15.57, 16.74], [-0.0, -9.5, 16.81], [2.06, -12.42, 16.88], [2.06, -14.7, 17.56], [-0.0, -16.12, 19.05], [2.06, -9.41, 19.73], [0.0, -12.33, 19.8], [-4.11, -6.26, 19.87], [-4.11, -8.54, 20.55], [2.05, -9.95, 22.01], [2.03, -12.18, 22.75], [0.01, -15.09, 22.76], [0.04, -9.02, 22.86], [-0.04, -11.28, 23.56], [2.05, -12.58, 25.09], [1.99, -14.87, 25.7], [-0.01, -0.07, 25.56], [-0.04, -11.74, 25.88], [-0.05, -13.98, 26.24], [4.83, -8.2, 52.47], [3.54, -12.52, 53.28], [2.28, -7.91, 51.9], [0.03, -6.84, 51.69], [4.13, -11.33, 51.08], [2.3, -9.6, 50.29], [0.34, -11.21, 49.67], [-1.58, -3.68, 48.86], [2.81, -8.23, 48.38], [0.96, -6.85, 47.73], [-0.88, -2.25, 47.06], [3.52, -9.67, 46.59], [1.6, -11.22, 45.79], [-0.26, -9.52, 45.12], [4.04, -8.22, 44.48], [2.12, -6.67, 43.67], [0.36, -8.23, 43.19], [4.68, -9.85, 42.53], [2.83, -11.23, 41.87], [1.07, -9.67, 41.39], [5.31, -8.22, 40.6], [3.45, -12.52, 39.93], [1.59, -8.22, 39.28], [-0.34, -6.67, 38.48], [4.07, -11.23, 38.0], [2.22, -9.85, 37.34], [0.38, -11.23, 36.68], [-1.38, -3.68, 36.2], [2.86, -8.22, 35.4], [1.0, -6.53, 34.74], [-0.87, -2.23, 34.09], [3.35, -9.68, 33.28], [1.59, -11.23, 32.7], [-0.38, -9.93, 32.2], [3.96, -8.27, 31.4], [2.21, -13.0, 31.17], [0.11, -8.17, 30.35], [4.48, -9.41, 29.35], [2.45, -10.8, 29.96], [0.5, -10.01, 28.59], [-1.34, -11.19, 52.47], [3.54, -6.53, 53.28], [-3.88, -10.91, 51.9], [0.03, -0.85, 51.69], [-2.04, -14.33, 51.08], [2.3, -3.61, 50.29], [0.34, -5.22, 49.67], [-1.58, -15.66, 48.86], [-3.36, -11.23, 48.38], [-5.21, -9.85, 47.73], [-0.88, -14.23, 47.06], [-2.64, -12.67, 46.59], [1.6, -5.23, 45.79], [-0.26, -3.53, 45.12], [-2.13, -11.22, 44.48], [-4.05, -9.67, 43.67], [0.36, -2.24, 43.19], [-1.49, -12.84, 42.53], [2.83, -5.24, 41.87], [1.07, -3.68, 41.39], [-0.85, -11.22, 40.6], [3.45, -6.53, 39.93], [-4.58, -11.22, 39.28], [-0.34, -0.68, 38.48], [-2.1, -14.23, 38.0], [2.22, -3.86, 37.34], [0.38, -5.24, 36.68], [-1.38, -15.66, 36.2], [-3.31, -11.22, 35.4], [-5.17, -9.52, 34.74], [-0.87, -14.21, 34.09], [-2.82, -12.7, 33.28], [1.56, -5.25, 32.77], [-0.3, -3.81, 32.14], [-2.15, -11.43, 31.34], [2.17, -6.68, 30.92], [0.15, -1.91, 30.4], [-1.68, -12.62, 29.28], [2.32, -5.05, 28.88], [0.33, -3.46, 28.37], [-1.34, -5.2, 52.47], [-2.62, -9.53, 53.28], [2.28, -13.9, 51.9], [0.03, -12.83, 51.69], [-2.04, -8.34, 51.08], [-3.86, -6.61, 50.29], [0.34, -17.2, 49.67], [-1.58, -9.67, 48.86], [-3.36, -5.24, 48.38], [0.96, -12.84, 47.73], [-0.88, -8.24, 47.06], [-2.64, -6.67, 46.59], [-4.57, -8.22, 45.79], [-0.26, -15.51, 45.12], [-2.13, -5.22, 44.48], [2.12, -12.66, 43.67], [0.36, -14.23, 43.19], [-1.49, -6.85, 42.53], [-3.34, -8.24, 41.87], [1.07, -15.66, 41.39], [-0.85, -5.23, 40.6], [-2.72, -9.52, 39.93], [1.59, -14.21, 39.28], [-0.34, -12.66, 38.48], [-2.1, -8.23, 38.0], [-3.95, -6.85, 37.34], [0.38, -17.23, 36.68], [-1.38, -9.67, 36.2], [-3.31, -5.23, 35.4], [1.0, -12.52, 34.74], [-0.87, -8.22, 34.09], [-2.81, -6.71, 33.3], [-4.6, -8.26, 32.75], [-0.35, -15.88, 32.17], [-1.99, -5.4, 31.47], [-3.8, -9.7, 30.96], [0.16, -14.29, 30.15], [-1.52, -6.47, 29.39], [-3.29, -8.29, 28.79], [0.69, -16.0, 28.33]], "relaxed_positions_A": [[0.0, -4.94, 7.2], [-0.0, -7.22, 7.87], [-0.01, -1.06, 7.87], [-2.06, -4.08, 7.9], [-2.06, -6.32, 8.62], [0.0, -7.66, 10.13], [4.11, -9.98, 10.74], [0.0, -3.89, 10.81], [-2.06, -6.81, 10.97], [-0.0, -0.09, 11.59], [4.11, -10.47, 13.07], [-2.06, -3.76, 13.75], [0.0, -6.68, 13.82], [0.0, -0.61, 13.89], [0.0, -2.89, 14.57], [-2.06, -4.3, 16.06], [-2.06, -6.59, 16.74], [4.11, -9.5, 16.81], [0.0, -3.44, 16.88], [0.0, -5.72, 17.56], [-2.06, -7.13, 19.05], [0.0, -0.42, 19.73], [-2.06, -3.34, 19.8], [0.0, -6.26, 19.87], [0.0, -8.54, 20.55], [0.01, -1.0, 22.0], [0.01, -3.27, 22.72], [-2.04, -6.23, 22.93], [4.12, -9.09, 22.87], [4.12, -11.42, 23.54], [0.05, -3.85, 25.07], [-0.1, -5.99, 26.0], [-2.22, -8.99, 26.27], [4.14, -11.83, 25.85], [-2.12, -5.13, 26.41], [-2.06, -13.93, 7.2], [4.11, -7.22, 7.87], [-2.06, -10.05, 7.87], [2.05, -4.08, 7.9], [2.06, -6.32, 8.62], [4.11, -7.66, 10.13], [-4.12, -9.98, 10.74], [-2.06, -12.88, 10.81], [2.06, -6.81, 10.97], [-2.06, -9.07, 11.59], [-4.11, -10.47, 13.07], [2.06, -3.76, 13.75], [4.11, -6.68, 13.82], [-2.06, -9.6, 13.89], [-2.06, -11.88, 14.57], [2.06, -4.3, 16.06], [2.06, -6.59, 16.74], [-4.11, -9.5, 16.81], [-2.06, -12.42, 16.88], [-2.06, -14.7, 17.56], [2.06, -7.13, 19.05], [-2.06, -9.41, 19.73], [2.06, -3.34, 19.8], [4.11, -6.26, 19.87], [4.11, -8.54, 20.55], [-2.06, -9.93, 22.08], [-2.07, -12.21, 22.71], [2.07, -6.1, 22.8], [-4.15, -9.07, 22.86], [-4.12, -11.35, 23.54], [-2.13, -12.71, 25.07], [-1.99, -15.03, 25.65], [2.07, -8.9, 25.56], [-4.14, -11.83, 25.83], [2.22, -5.33, 26.78], [2.06, -13.93, 7.2], [-4.12, -7.22, 7.87], [2.05, -10.05, 7.87], [-0.01, -13.07, 7.9], [-0.0, -15.3, 8.62], [-4.11, -7.66, 10.13], [-0.0, -9.98, 10.74], [2.06, -12.88, 10.81], [-0.0, -15.8, 10.97], [2.06, -9.07, 11.59], [0.0, -10.47, 13.07], [0.0, -12.75, 13.75], [-4.11, -6.68, 13.82], [2.06, -9.6, 13.89], [2.06, -11.88, 14.57], [0.0, -13.29, 16.06], [0.0, -15.57, 16.74], [0.0, -9.5, 16.81], [2.06, -12.42, 16.88], [2.06, -14.7, 17.56], [0.0, -16.12, 19.05], [2.06, -9.41, 19.73], [0.0, -12.33, 19.8], [-4.11, -6.26, 19.87], [-4.11, -8.54, 20.55], [2.04, -9.98, 22.02], [2.03, -12.21, 22.77], [0.01, -15.11, 22.77], [0.04, -9.04, 22.86], [-0.04, -11.32, 23.58], [2.04, -12.64, 25.12], [1.99, -14.94, 25.74], [-0.02, -0.07, 25.57], [-0.05, -11.8, 25.89], [-0.07, -14.05, 26.27], [4.83, -8.21, 52.51], [3.55, -12.54, 53.32], [2.29, -7.92, 51.93], [0.03, -6.85, 51.73], [4.13, -11.35, 51.12], [2.31, -9.62, 50.33], [0.34, -11.22, 49.71], [-1.58, -3.7, 48.9], [2.82, -8.25, 48.42], [0.96, -6.87, 47.77], [-0.88, -2.26, 47.1], [3.53, -9.68, 46.62], [1.6, -11.23, 45.83], [-0.26, -9.54, 45.16], [4.04, -8.23, 44.52], [2.12, -6.69, 43.71], [0.36, -8.25, 43.23], [4.68, -9.86, 42.57], [2.84, -11.25, 41.91], [1.07, -9.68, 41.43], [5.32, -8.24, 40.64], [3.46, -12.53, 39.97], [1.59, -8.23, 39.32], [-0.33, -6.69, 38.52], [4.08, -11.24, 38.04], [2.23, -9.86, 37.38], [0.38, -11.25, 36.72], [-1.38, -3.69, 36.24], [2.86, -8.24, 35.44], [1.0, -6.54, 34.78], [-0.86, -2.24, 34.13], [3.34, -9.69, 33.32], [1.6, -11.28, 32.75], [-0.35, -9.94, 32.24], [3.96, -8.23, 31.48], [2.23, -13.02, 31.19], [0.12, -8.2, 30.35], [4.49, -9.4, 29.45], [2.46, -10.79, 30.02], [0.5, -10.07, 28.62], [-1.34, -11.21, 52.51], [3.55, -6.55, 53.32], [-3.88, -10.92, 51.93], [0.03, -0.86, 51.73], [-2.04, -14.34, 51.12], [2.31, -3.62, 50.33], [0.34, -5.23, 49.71], [-1.58, -15.68, 48.9], [-3.35, -11.24, 48.42], [-5.21, -9.86, 47.77], [-0.88, -14.25, 47.1], [-2.64, -12.68, 46.62], [1.6, -5.24, 45.83], [-0.26, -3.54, 45.16], [-2.13, -11.23, 44.52], [-4.05, -9.68, 43.71], [0.36, -2.26, 43.23], [-1.49, -12.86, 42.57], [2.84, -5.26, 41.91], [1.07, -3.69, 41.43], [-0.85, -11.23, 40.64], [3.46, -6.54, 39.97], [-4.58, -11.23, 39.32], [-0.33, -0.69, 38.52], [-2.09, -14.24, 38.04], [2.23, -3.87, 37.38], [0.38, -5.26, 36.72], [-1.38, -15.68, 36.24], [-3.3, -11.23, 35.44], [-5.17, -9.54, 34.78], [-0.86, -14.23, 34.13], [-2.81, -12.71, 33.32], [1.58, -5.26, 32.8], [-0.29, -3.83, 32.19], [-2.12, -11.44, 31.38], [2.16, -6.69, 30.95], [0.17, -1.94, 30.42], [-1.7, -12.65, 29.33], [2.31, -5.06, 28.9], [0.3, -3.49, 28.39], [-1.34, -5.22, 52.51], [-2.62, -9.54, 53.32], [2.29, -13.92, 51.93], [0.03, -12.84, 51.73], [-2.04, -8.35, 51.12], [-3.86, -6.62, 50.33], [0.34, -17.22, 49.71], [-1.58, -9.69, 48.9], [-3.35, -5.25, 48.42], [0.96, -12.86, 47.77], [-0.88, -8.25, 47.1], [-2.64, -6.69, 46.62], [-4.57, -8.24, 45.83], [-0.26, -15.53, 45.16], [-2.13, -5.24, 44.52], [2.12, -12.68, 43.71], [0.36, -14.24, 43.23], [-1.49, -6.87, 42.57], [-3.33, -8.25, 41.91], [1.07, -15.68, 41.43], [-0.85, -5.24, 40.64], [-2.71, -9.54, 39.97], [1.59, -14.23, 39.32], [-0.33, -12.68, 38.52], [-2.09, -8.25, 38.04], [-3.94, -6.87, 37.38], [0.38, -17.24, 36.72], [-1.38, -9.68, 36.24], [-3.3, -5.24, 35.44], [1.0, -12.53, 34.78], [-0.86, -8.23, 34.13], [-2.81, -6.73, 33.34], [-4.59, -8.27, 32.78], [-0.33, -15.89, 32.21], [-1.97, -5.42, 31.5], [-3.8, -9.73, 31.02], [0.16, -14.31, 30.17], [-1.52, -6.49, 29.43], [-3.29, -8.32, 28.83], [0.68, -16.06, 28.39]], "largest_force_eV_per_A": 0.073}, "notes_on_the_results": {"warnings": ["r²SCAN all but closes CuInSe₂'s gap, so its edges are less sure.", "The joined cell has rearranged, moving an atom of In in CuInSe₂ by 1.2 Å, and another search could end elsewhere."]}, "run_times": ["structure search with the learned potential PET-MAD and D3 (225 atoms): 356 s on 16 vCPUs (AMD EPYC).", "r²SCAN+rVV10 potentials and edges of a bulk crystal in our DFT code, 2 runs (5 to 8 atoms): 6 to 10 s each on 16 vCPUs (AMD EPYC).", "HSE06 band edges of a bulk crystal in our DFT code, 2 runs (5 to 8 atoms): 13 to 17 s each on 16 vCPUs (AMD EPYC, Intel Xeon).", "r²SCAN+rVV10 relaxation of a slab in our DFT code, 5 runs (105 to 225 atoms): 129 to 1,788 s each on 16 vCPUs (AMD EPYC).", "r²SCAN+rVV10 single point of a slab in our DFT code, 5 runs (105 to 225 atoms): 151 to 505 s each on 16 vCPUs (AMD EPYC, Intel Xeon)."]}